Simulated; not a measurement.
{"reaction": "Si(CH3)3(N(CH3)2) + SiH4 → CH3N(CH3)Si(CH3)2SiH3 + CH4", "what": "Silylation in the gas: the SiH3 of SiH4 takes the place of CH3 on Si, and that leaves with its H.", "about": "One reaction of two uncharged molecules in the gas. The first is a precursor for atomic layer or chemical vapour deposition, a fragment of one or the product of its earlier exchanges, and the other a co-reactant, etchant, by-product or radical that it may meet. Such reactions run where doses overlap, and are only analogues of those on a surface. The reaction was listed by rule, so the same pair may react faster in another way, and its molecules may never have been made. Each is taken as a monomer, though some, such as BH3 and many of Al's, dimerise. Formulas show which atoms are joined, and no multiple bonds.", "method": {"program": "PySCF 2.15.1, in Gaussian basis sets with density fitting. Elements beyond Kr have scalar-relativistic core potentials, and lighter ones no relativity.", "search": "The learned potential OrbMol-v2 searched each molecule's shapes, conformers and spins. It sought the path from random guesses with the bonds half made, and by drawing the free molecules together, and followed each saddle down on both sides. Isomers of one complex are taken to interconvert freely.", "structures": "The lowest few forms of each molecule and the lowest path's saddles were relaxed in ωB97X-D3(BJ), in def2-TZVP with def2-SVP on C and H. So were that path's intermediates, and the reactants' complex and the deepest one where the potential binds them by over 34 kJ/mol, in one whole spin. That functional also gave the harmonic vibrations (by finite differences), the dipoles, the Mayer bond orders and the Hirshfeld charges, whose free atoms are spherical, spin-restricted Hartree–Fock ones.", "energies": "Single points on those structures in def2-TZVPD, with no counterpoise correction. ωB97M-V is the main method, and each molecule has the spin that is lowest in it. Open shells are unrestricted, and so is a singlet saddle, pair's complex or molecule with a partly filled d shell, where ωB97X-D3(BJ) finds that lower. Those states were tested for stability only in that functional, from which the others start. The d⁰ molecules of Cr, Ru and Os were tested too, unless a doubt says otherwise, but are taken as open shells only where all four functionals prefer that by 8 kJ/mol or more, since exact exchange favours it. Other singlet molecules are restricted and untested. r²SCAN has no exact exchange, and usually puts barriers too low. Spin–orbit coupling is left out, but for the levels of free O, OH and halogen atoms, which are from separate first-order PBE0 runs in our DFT code.", "CCSD(T)": "On restricted Hartree–Fock orbitals with a frozen core, in def2-TZVPP, plus MP2's change on going to def2-QZVPP. It isn't extrapolated to a complete basis. Transition metals' outer s and p shells, and the d shells of Ga to Br and In to I, are correlated in these valence bases with no counterpoise correction, which overbinds their saddles and complexes (by up to 26 kJ/mol, or 39%, in a few tests in MP2).", "thermal_terms": "Ideal gases at 1 bar, of rigid rotors with unscaled harmonic vibrations, each in one conformer. The entropy of modes under about 100 cm⁻¹ is damped by Grimme's formula. All the methods share these terms.", "rates": "Transition-state theory from the free reactants over each saddle, with Eckart's tunnelling. That is in series with their meeting, as hard spheres 5 Å across, and with the products' parting, by detailed balance with such a meeting (or for a single product, with its falling apart at kT/h). They're forward rates, in the limit of high pressure, with any complex in a steady state. An error of 10 kJ/mol changes one eightfold at 300 °C. The shared entropies' error can be tenfold too, and isn't in the spread."}, "known_errors": ["Against measurements on small molecules, ωB97M-V missed three of our five marks. Its reaction enthalpies are off by 7 kJ/mol on average (8%) in 27 cases with no transition metal, which passed, and by 20 (24%) in 14 with one, which missed. Its 16 rates of abstraction are off threefold on average, which passed. Its 12 other rates are off twentyfold, and their changes between like cases by 106%, which missed. The worst are its only two of transition metals: Ti(NMe2)4 with NH3 is ten million times too slow, for no known reason, and Fe(CO)4 with H2, which changes spin, 20,000 times too fast. Its 20 activation energies are off by 7 kJ/mol (42%), which missed. In that order CCSD(T), which lacks that Ti case, is off by 6%, 16%, elevenfold, eightfold and 21%. Four more cases have no calculated rate. Nearly all the rates are of silanes and germanes, and none is of Mo, W, Ru, Rh or Ir, nor of an exchange between centres, a silylation, an addition to an oxo or a transfer of O.", "In 47 random cases with a rate, most of them small, a separate search from other random starts gave one over ten times higher in 1 (2%), by 300,000 times, and over ten times lower in 2.", "DFT refines only the potential's lowest saddle for a stage, unless that fails. "], "molecules": {"Si(CH3)3(N(CH3)2)": {"spin": "singlet", "reacting_bonds": ["Si–C 1.87 Å, order 1.13"], "charges_e": ["Si +0.41"], "dipole_D": 0.31, "symmetry_number": 1}, "SiH4": {"spin": "singlet", "reacting_bonds": ["H–Si 1.48 Å, order 0.96"], "dipole_D": 0.0, "symmetry_number": 12}, "CH3N(CH3)Si(CH3)2SiH3": {"spin": "singlet", "reacting_bonds": ["Si–Si 2.35 Å, order 0.92"], "charges_e": ["Si +0.32"], "dipole_D": 1.2, "symmetry_number": 1}, "CH4": {"spin": "singlet", "reacting_bonds": ["H–C 1.10 Å, order 1.00"], "dipole_D": 0.0, "symmetry_number": 12}}, "reaction_enthalpy_at_298_K_kJ_mol": {"ωB97M-V": 12.5, "PW6B95-D3(BJ)": 0.8, "PBE0-D3(BJ)": -3.5, "r²SCAN-D4": 1.3, "CCSD(T)": 7.4, "range": "16.0 kJ/mol, of values near zero", "signs": "differ"}, "of_which_zero_point_kJ_mol": 4.3, "reaction_entropy_at_298_K_J_mol_K": 4.7, "ωB97M-V_reaction_free_energy_at_1_bar_kJ_mol": {"100 °C": 11.1, "200 °C": 11.0, "300 °C": 11.0, "400 °C": 11.1}, "paths": [{"whole_spin": "singlet", "tries": 160, "path": "The lowest found. A lower one may exist.", "stages": [{"imaginary_mode_cm-1": "1025i", "enthalpy_over_the_free_reactants_at_298_K_kJ_mol": {"ωB97M-V": 304.9, "PW6B95-D3(BJ)": 289.6, "PBE0-D3(BJ)": 275.4, "r²SCAN-D4": 279.1, "CCSD(T)": 311.0, "range": "35.6 kJ/mol, 12% of their mean size", "signs": "agree"}, "of_which_zero_point_kJ_mol": 1.9, "entropy_at_298_K_J_mol_K": -156.4, "parting": ["Si–C 2.23 Å, order 0.50", "H–Si 2.06 Å, order 0.32"], "forming": ["Si–Si 2.88 Å, order 0.42", "H–C 1.30 Å, order 0.47"], "other_bonds_between_the_two": ["Si–H 1.74 Å, order 0.25"], "charge_on_the_first_reactants_atoms_e": 0.24, "structure_Å": "C 0.00 0.00 0.00; H -0.88 0.47 -0.46; H -0.36 -0.74 0.74; H 0.53 -0.57 -0.79; N 0.86 0.99 0.63; C 2.03 0.36 1.20; H 2.62 -0.20 0.44; H 2.70 1.10 1.66; H 1.75 -0.37 1.98; Si 0.86 2.65 0.13; C -0.93 3.03 -0.23; H -1.16 4.05 0.10; H -1.14 2.98 -1.31; H -1.61 2.33 0.30; C 1.87 3.52 1.43; H 2.90 3.69 1.08; H 1.43 4.51 1.63; H 1.90 2.95 2.37; C 2.04 2.05 -1.68; H 2.85 1.58 -1.11; H 1.31 1.30 -2.03; H 2.47 2.56 -2.56; Si 1.15 5.23 -1.15; H 0.45 5.56 -2.44; H 0.41 6.04 -0.11; H 2.49 5.91 -1.26; H 1.62 3.23 -1.33"}]}], "rates": {"°C": [100, 200, 300, 400], "log10_rate_constant_cm3_per_molecule_and_s": {"ωB97M-V": [-56.9, -47.8, -41.8, -37.6], "PW6B95-D3(BJ)": [-54.8, -46.1, -40.4, -36.4], "PBE0-D3(BJ)": [-52.8, -44.6, -39.1, -35.3], "r²SCAN-D4": [-53.3, -45.0, -39.5, -35.6], "CCSD(T)": [-57.8, -48.5, -42.4, -38.1], "range": [5.0, 3.9, 3.3, 2.8]}, "ωB97M-V_log10_chance_per_collision": [-47.6, -38.5, -32.6, -28.3], "ωB97M-V_limited_at_300_°C_by": "a saddle", "ωB97M-V_tunnelling_factor_at_the_highest_saddle": [2.1, 1.6, 1.3, 1.2]}, "run_times": ["search over shapes, conformers and spins, with the learned potential OrbMol-v2, 4 runs (5 to 22 atoms): 9 to 74 s each on 4 vCPUs (AMD EPYC, Intel Xeon).", "ωB97X-D3(BJ) relaxations and vibrations, and single points in four functionals, in PySCF, 2 runs (22 atoms): 660 to 841 s each on 8 vCPUs (AMD EPYC).", "ωB97X-D3(BJ) relaxations and vibrations, and single points in four functionals, in PySCF, 2 runs (5 atoms): 15 to 24 s each on 4 vCPUs (AMD EPYC).", "search for a reaction's path, with the learned potential OrbMol-v2, 2 runs (27 atoms): 1,048 to 1,171 s each on 16 vCPUs (AMD EPYC).", "ωB97X-D3(BJ) saddle search and vibrations, and single points in four functionals, in PySCF (27 atoms): 2,289 s on 8 vCPUs (AMD EPYC).", "CCSD(T) in a triple-zeta basis, and MP2 in that and a quadruple-zeta one, in PySCF, 3 runs (22 to 27 atoms): 1,841 to 7,436 s each on 32 vCPUs (AMD EPYC, Intel Xeon).", "CCSD(T) in a triple-zeta basis, and MP2 in that and a quadruple-zeta one, in PySCF, 2 runs (5 atoms): 7 to 38 s each on 4 vCPUs (AMD EPYC)."]}